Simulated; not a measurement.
{"title": "Ordered monolayers of R–SH (R = phenyl) on bare Ru(10-10)", "method": "Plane-wave PAW DFT in VASP 6.6.1, at 0 K with no vibrations. rev-vdW-DF2 relaxed the structures, and r²SCAN+rVV10, optB88-vdW and BEEF-vdW are single points on those. The three vdW-DFs use VASP's recommended PAW datasets at 500 eV, and r²SCAN+rVV10 harder ones at 600 eV. The single points have real-space projectors, a dipole correction and on a metal a finer mesh of k-points than the relaxations. Smearing is Gaussian, of 0.15 eV on a metal and otherwise 0.03, and energies are extrapolated to none. At each density, rigid molecules with extended chains were packed from random starts, the learned potential PET-MAD-S with D3 relaxed and varied the best of those, and DFT relaxed the lowest few. The free molecule is the lowest of up to four conformers, with its chain extended. A further search started with a ring lying flat on the face, and kept only layers whose every molecule is bound to it.", "known_errors": "This kind of calculation missed our marks against measured monolayers, each of which was compared at its measured density, or else at the one with the lowest energy per molecule. For 33 layers the change of work function was off by 0.5 to 0.6 eV (69 to 87%, by the functional), mostly too negative, which is about as poor as guessing one value. Only 8 of those were measured from a clean face, and there rev-vdW-DF2 was off by 0.4 eV (56%). The tilts of 22 were off by 23° (109%), mostly too large. The thicknesses of 13 were off by 18%, and the densities of 18 by 19%, both mostly too small. The energies are unchecked. A second, harder search of 55 random layers found a packing over 0.1 eV lower for 3 of them, by up to 0.3 eV (16%). It moved their changes of work function, which depend strongly on the packing, by about 0.14 eV (12%) on average, and by up to 1.6 eV. Finer k-points moved 16 layers' energies by at most 0.02 eV (0.3% on average). The layer is a perfect crystal with at most three molecules in its cell, on a flat face. So small a cell can space the heads unevenly, which overstates a layer's crowding. A real layer has disordered chains, domains and pinholes, and may rebuild the face, as thiolates do on Cu, Ag and Au by binding adatoms. The search started from the stated form of the head, with acidic protons free to move, so another form may be lower. No barrier to forming the layer, or to its falling apart, was calculated. The energies leave out the entropy that a gas loses on binding, and any solvent, so they don't by themselves say which density forms. ", "face": {"name": "bare Ru(10-10)", "made": "The slab was cut from the bulk crystal, with 8 atomic layers. The lowest 4 are held at the bulk's places. It keeps the lattice constants of r²SCAN+rVV10, and was relaxed again in each layer's own cell.", "caveat": "In r²SCAN+rVV10 this slab is slightly lower with weak magnetic moments, which are probably an artefact of the functional. The values here are with no spin."}, "molecule": {"formula": "C₆H₆S", "smiles": "Sc1ccccc1", "R": "phenyl"}, "equation": "R–SH → RS* + ½ H₂", "notation": "* marks what is on the face, and a negative energy is downhill from the clean face and the gas. A tilt is from the face's normal, and the thickness runs from the clean face's highest atom to each molecule's highest, both other than H, and is averaged over the cell's molecules. The change of work function is that of the vacuum level over the face, against that under the slab.", "layers": [{"molecules_per_nm²": 4.36, "area_per_molecule_Å²": 22.9, "molecules_in_the_cell": 2, "k_points": "4×10", "energy_of_the_equation_per_molecule_eV": {"rev-vdW-DF2": -2.62, "r²SCAN+rVV10": -2.8, "optB88-vdW": -2.5, "BEEF-vdW": -1.72}, "energy_per_area_in_rev-vdW-DF2_eV_per_nm²": -11.4, "change_of_work_function_eV": {"rev-vdW-DF2": -1.79, "r²SCAN+rVV10": -1.78, "optB88-vdW": -1.74, "BEEF-vdW": -1.6}, "work_function_of_the_clean_slab_eV": {"rev-vdW-DF2": 5.05, "r²SCAN+rVV10": 4.85, "optB88-vdW": 5.05, "BEEF-vdW": 4.96}, "tilt_of_each_tail_degrees": [69, 14], "thickness_Å": 4.7, "each_molecule's_bonds_to_the_face_Å": ["C–Ru 2.21, C–Ru 2.26, S–Ru 2.35, C–Ru 2.35, S–Ru 2.37, C–Ru 2.51, C–Ru 2.59, S–Ru 2.79", "S–Ru 2.36, S–Ru 2.40, S–Ru 2.46, S–Ru 2.56"], "packings_relaxed_with_the_potential": 74, "DFT's_other_packings_above_it_eV_per_molecule": [0.12, 0.19], "doubts": ["Some of these results are doubtful; see the notes after them."], "notes_on_the_results": {"doubts": ["A ring has leant over, and binds the metal through its own carbons, so its values are unlike an upright layer's, which in BEEF-vdW is often the lower."]}}, {"molecules_per_nm²": 3.49, "area_per_molecule_Å²": 28.7, "molecules_in_the_cell": 2, "k_points": "5×7", "energy_of_the_equation_per_molecule_eV": {"rev-vdW-DF2": -3.25, "r²SCAN+rVV10": -3.47, "optB88-vdW": -3.12, "BEEF-vdW": -2.33}, "energy_per_area_in_rev-vdW-DF2_eV_per_nm²": -11.3, "change_of_work_function_eV": {"rev-vdW-DF2": -1.3, "r²SCAN+rVV10": -1.24, "optB88-vdW": -1.28, "BEEF-vdW": -1.13}, "work_function_of_the_clean_slab_eV": {"rev-vdW-DF2": 5.08, "r²SCAN+rVV10": 4.83, "optB88-vdW": 5.04, "BEEF-vdW": 4.95}, "tilt_of_each_tail_degrees": [76, 38], "thickness_Å": 3.9, "each_molecule's_bonds_to_the_face_Å": ["C–Ru 2.17, C–Ru 2.19, C–Ru 2.21, C–Ru 2.21, C–Ru 2.22, S–Ru 2.31, S–Ru 2.35, C–Ru 2.43, S–Ru 3.00", "S–Ru 2.29, S–Ru 2.44"], "packings_relaxed_with_the_potential": 63, "doubts": ["Some of these results are doubtful; see the notes after them."], "notes_on_the_results": {"doubts": ["A ring has leant over, and binds the metal through its own carbons, so its values are unlike an upright layer's, which in BEEF-vdW is often the lower."]}}], "between_the_densities": {"molecules_per_nm²_with_the_lowest_energy_per_molecule": {"rev-vdW-DF2": 3.49, "r²SCAN+rVV10": 3.49, "optB88-vdW": 3.49, "BEEF-vdW": 3.49}, "one_density_is_within_0.05_eV_of_the_lowest_in_every_method": true, "energy_of_each_added_molecule_eV": {"from 3.49 to 4.36 per nm²": {"rev-vdW-DF2": -0.1, "r²SCAN+rVV10": -0.1, "optB88-vdW": 0.0, "BEEF-vdW": 0.7}}, "note": "An added molecule's energy is a small difference between two layers, which magnifies their errors several times."}, "structure_of_one_layer": {"molecules_per_nm²": 4.36, "cell_Å": [[10.788, 0.0, 0.0], [0.0, 4.252, 0.0], [0.0, 0.0, 36.0]], "atoms_Å": ["Ru 0.00 1.06 1.00 held", "Ru 1.35 3.19 1.78 held", "Ru 1.35 1.06 3.34 held", "Ru 2.70 3.19 4.11 held", "Ru 2.69 1.06 5.72", "Ru 4.05 3.19 6.46", "Ru 4.04 1.07 8.02", "Ru 5.39 3.17 8.73", "Ru 2.70 1.06 1.00 held", "Ru 4.05 3.19 1.78 held", "Ru 4.05 1.06 3.34 held", "Ru 5.39 3.19 4.11 held", "Ru 5.39 1.07 5.71", "Ru 6.75 3.19 6.48", "Ru 6.75 1.05 8.06", "Ru 8.07 3.18 8.79", "Ru 5.39 1.06 1.00 held", "Ru 6.74 3.19 1.78 held", "Ru 6.74 1.06 3.34 held", "Ru 8.09 3.19 4.11 held", "Ru 8.10 1.07 5.70", "Ru 9.43 3.20 6.49", "Ru 9.44 1.08 8.03", "Ru 0.02 3.19 8.89", "Ru 8.09 1.06 1.00 held", "Ru 9.44 3.19 1.78 held", "Ru 9.44 1.06 3.34 held", "Ru 0.00 3.19 4.11 held", "Ru 0.00 1.06 5.71", "Ru 1.36 3.19 6.48", "Ru 1.38 1.07 8.00", "Ru 2.72 3.15 8.79", "S 7.09 4.71 10.31", "C 5.54 3.92 10.81", "C 5.52 2.89 11.78", "C 4.31 2.40 12.28", "C 3.08 2.90 11.81", "C 3.05 3.96 10.88", "C 4.29 4.47 10.36", "H 6.46 2.48 12.15", "H 4.32 1.59 13.01", "H 2.15 2.49 12.22", "H 2.19 4.64 10.85", "H 4.31 5.55 10.08", "S 10.65 1.10 10.06", "C 10.19 1.26 11.81", "C 9.19 2.15 12.19", "C 8.88 2.31 13.54", "C 9.60 1.61 14.51", "C 10.62 0.74 14.12", "C 10.91 0.55 12.77", "H 8.68 2.74 11.42", "H 8.09 3.01 13.83", "H 9.37 1.76 15.57", "H 11.19 0.19 14.88", "H 11.67 -0.17 12.48"]}, "run_times": ["rev-vdW-DF2 relaxation of a molecule in VASP, with the learned potential PET-MAD-S choosing the steps (13 atoms): 258 s on 32 vCPUs (AMD EPYC).", "single points of a molecule in VASP, in rev-vdW-DF2, optB88-vdW, BEEF-vdW (13 atoms): 193 s on 32 vCPUs (AMD EPYC).", "single points of a molecule in VASP, in r²SCAN+rVV10 (13 atoms): 223 s on 32 vCPUs (AMD EPYC).", "rev-vdW-DF2 relaxation of a molecule in VASP, with the learned potential PET-MAD-S choosing the steps (2 atoms): 160 s on 8 vCPUs (AMD EPYC).", "single points of a molecule in VASP, in rev-vdW-DF2, optB88-vdW, BEEF-vdW (2 atoms): 206 s on 8 vCPUs (AMD EPYC).", "single points of a molecule in VASP, in r²SCAN+rVV10 (2 atoms): 183 s on 8 vCPUs (AMD EPYC).", "search over packings with the learned potential PET-MAD-S and D3, 4 runs (56 to 64 atoms): 216 to 421 s each on 32 vCPUs (AMD EPYC, Intel Xeon).", "rev-vdW-DF2 relaxation in VASP, with the learned potential PET-MAD-S choosing the steps, 8 runs (56 to 64 atoms): 1,281 to 6,083 s each on 32 vCPUs (AMD EPYC, Intel Xeon).", "rev-vdW-DF2 relaxation in VASP, with the learned potential PET-MAD-S choosing the steps, 7 runs (32 to 40 atoms): 1,655 to 3,676 s each on 16 vCPUs (AMD EPYC, Intel Xeon).", "single points in VASP, in rev-vdW-DF2, optB88-vdW, BEEF-vdW, 3 runs (56 to 64 atoms): 4,089 to 8,193 s each on 32 vCPUs (AMD EPYC).", "single points in VASP, in rev-vdW-DF2, optB88-vdW, BEEF-vdW, 3 runs (32 to 40 atoms): 5,197 to 8,036 s each on 16 vCPUs (AMD EPYC).", "single points in VASP, in r²SCAN+rVV10, 4 runs (32 to 64 atoms): 5,391 to 14,646 s each on 32 vCPUs (AMD EPYC, Intel Xeon).", "single points in VASP, in rev-vdW-DF2, with spin, 2 runs (56 to 64 atoms): 1,348 to 1,447 s each on 32 vCPUs (AMD EPYC, Intel Xeon)."]}